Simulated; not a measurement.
{"material": "F-43m GaP(110) on Pbam Pb₃O₄(100)", "family": "junctions of semiconductors and insulators", "design": {"substrate": "Pb3O4", "film": "GaP", "fit": 1}, "method": "One abrupt interface between two stoichiometric slabs in vacuum, at 0 K, with the film strained to the substrate. Indices are on the axes of each space group's standard setting. Each crystal was relaxed beforehand in r²SCAN+rVV10 in VASP. The learned potential PET-MAD ranked its faces and endings, and with D3 chose the arrangement, and but for magnetic metals and some other magnets set the film's thinning and inner displacements and each slab's far face, which DFT holds as they are. r²SCAN+rVV10 in our DFT code (PAW, 480 eV, dipole correction) relaxed up to 6 Å on each side of the interface, and the same atoms of each slab alone, for up to three pairs of endings. The values are those of the pair with the highest work of separation less the cost of its two cuts, which is the potential's less what the bare slabs gain in DFT. Band edges are those of the unstrained bulk crystals in HSE06, plus any spin–orbit shift from r²SCAN in VASP, lined up by the atoms' potentials in each slab's middle, and followed to the interface along any field there.", "check_against_measurements": {"summary": "The valence offsets were compared with published measurements on 103 pairs, whatever face was measured, and the conduction offsets on 40, many of them derived from measured gaps. They were 0.91 and 0.93 eV off (root mean square). Half of the valence offsets were within 0.38 eV, but 19 missed by over 1 eV, and the worst by 3.9 eV. Sorted afterwards, those with a face that is said to be made neutral by a partly filled plane, or with a warning of a field, did no better than predicting no change, and those with a gap of over 6 eV were about 1.2 eV off. The work and the dipole are unchecked. About a fifth of the library was added after this comparison: most of its magnets, ordered alloys and semimetals, every crystal of over 24 atoms, and those with Pr, Nd or a noble gas.", "properties": {"valence offset": {"bar": "missed, with a mean error in a change of 0.92 eV, against a bar of 0.35 and 1.76 for predicting no change", "least_change_taken_as_resolved": "0.95 eV"}, "conduction offset": {"bar": "missed, with a mean error in a change of 0.70 eV, against a bar of 0.35 and 1.42 for predicting no change", "least_change_taken_as_resolved": "0.95 eV"}}}, "known_limit": "Our DFT code often warns that a k-mesh, which is shifted off Γ, lacks the crystal's symmetry. For 107 bulk crystals with that warning, the HSE06 gaps were within 0.1 eV of VASP's. Its effect on the slabs is untested.", "warnings": ["Nothing tests how far the two crystals would react in time, or whether this interface could be grown. Other faces, endings or oxygen contents can give very different values."], "caution": "Some of these results are doubtful; see the notes after them.", "substrate": {"formula": "Pb3O4", "space_group": "Pbam", "lattice_lengths_A": [6.808, 9.883, 3.439], "face": "(100)", "cells_in_the_ending": 1, "outer_planes_before_relaxing": "O₂, Pb₃ at 1.1 Å, O₂ at 2.2 Å", "on_the_relaxed_bare_face": "each element's outermost atom lies at a depth of 0.0 Å for O and 0.9 Å for Pb", "hse06_gap_eV": 1.74, "r2scan_rvv10_gap_without_spin_orbit_coupling_eV": 1.23, "spin_orbit_coupling_included": true, "bare_ionisation_energy_eV": 6.44, "bare_electron_affinity_eV": 4.7}, "film": {"formula": "GaP", "space_group": "F-43m", "lattice_lengths_A": [5.434, 5.434, 5.434], "face": "(110)", "cells_in_the_ending": 1, "outer_planes_before_relaxing": "GaP, GaP at 1.9 Å", "on_the_relaxed_bare_face": "each element's outermost atom lies at a depth of 0.0 Å for P and 0.6 Å for Ga", "note": "The lattice lengths are the unstrained crystal's, and the bare levels the strained film's.", "hse06_gap_eV": 2.21, "r2scan_rvv10_gap_without_spin_orbit_coupling_eV": 1.79, "spin_orbit_coupling_included": true, "bare_ionisation_energy_eV": 5.85, "bare_electron_affinity_eV": 3.64}, "fit": "3 cells of GaP(110) on 2 of Pb₃O₄(100), with [1-1-2] along [001], in 68.0 Å² and 158 atoms; the film is strained by +5.0% and +3.3% in the plane and −1.8% along its normal", "values": {"valence_offset_eV": 0.48, "conduction_offset_eV": 0.95, "work_of_separation_J_per_m2": 1.56, "shortest_distance_across_A": 1.57, "interface_dipole_eV": -0.11, "alignment": "staggered (type II), with the lower conduction edge in Pb₃O₄ and the higher valence edge in GaP"}, "standard_errors": {}, "definitions": {"valence_offset_eV": "The film's valence edge less the substrate's.", "conduction_offset_eV": "The film's conduction edge less the substrate's.", "work_of_separation_J_per_m2": "The energy to part the interface into two relaxed slabs, with the film still strained.", "shortest_distance_across_A": "The shortest distance between an atom of the substrate and one of the film.", "interface_dipole_eV": "How far joining raises the film's levels against the substrate's, from where a common vacuum level puts them."}, "search": ["the learned potential PET-MAD, with D3's dispersion, relaxed 32 placings, and has a work of separation of 1.63 J/m² for this one", "Pb₃O₄ ends, before relaxing and in one cell of its face, in O₂, Pb₃ at 1.1 Å, O₂ at 2.2 Å", "GaP ends, before relaxing and in one cell of its face, in GaP, GaP at 1.9 Å"], "other_endings": [], "bonding": "shortest distance across 1.57 Å (P–O, the film's atom first); contacts within 1.17 times their covalent radii and 0.7 Å of both atoms' shortest: P–O 2.9 per nm² at 1.57–1.60 Å, Ga–O 2.9 per nm² at 1.83–1.88 Å", "structure": {"cell_A": [[6.878, 0.0, 0.0], [0.0, 9.883, 0.0], [0.0, 0.0, 56.0]], "symbols": "O O Pb Pb Pb O O O O Pb Pb Pb O O O O Pb Pb Pb O O O O Pb Pb Pb O O O O Pb Pb Pb O O O O Pb Pb Pb O O O O Pb Pb Pb O O O O Pb Pb Pb O O O O Pb Pb Pb O O O O Pb Pb Pb O O O O Pb Pb Pb O O O O Pb Pb Pb O O O O Pb Pb Pb O O O O Pb Pb Pb O O Ga P Ga P Ga P Ga P Ga P Ga P Ga P Ga P Ga P Ga P Ga P Ga P Ga P Ga P Ga P Ga P Ga P Ga P Ga P Ga P Ga P Ga P Ga P Ga P Ga P Ga P Ga P Ga P Ga P Ga P", "substrate_atoms": 98, "positions_from_the_learned_potential_A": [[1.72, 1.01, 7.23], [0.0, 8.01, 7.26], [1.72, 3.1, 8.28], [0.0, 0.05, 8.15], [1.72, 6.94, 8.24], [0.0, 1.98, 9.28], [1.72, 8.99, 9.32], [1.72, 4.05, 10.52], [6.88, 6.85, 10.61], [1.72, 1.83, 11.61], [0.0, 4.95, 11.64], [1.72, 8.05, 11.64], [0.0, 3.03, 12.64], [1.72, 5.83, 12.74], [1.72, 0.89, 13.93], [0.0, 7.97, 14.02], [1.72, 3.09, 14.98], [0.0, 0.0, 15.03], [1.72, 6.79, 15.09], [0.0, 1.91, 16.04], [1.72, 8.99, 16.14], [1.72, 4.05, 17.33], [0.0, 6.85, 17.43], [1.72, 1.85, 18.39], [0.0, 4.94, 18.44], [1.72, 8.04, 18.49], [0.0, 3.03, 19.45], [1.72, 5.83, 19.55], [1.72, 0.89, 20.73], [0.0, 7.97, 20.83], [1.72, 3.09, 21.79], [0.0, 0.0, 21.84], [1.72, 6.79, 21.89], [0.0, 1.91, 22.85], [1.72, 8.99, 22.95], [1.72, 4.05, 24.14], [0.0, 6.85, 24.24], [1.77, 1.77, 25.0], [6.86, 4.95, 25.21], [1.72, 8.05, 25.26], [6.88, 3.18, 26.45], [1.72, 5.76, 26.33], [1.62, 1.05, 27.28], [6.84, 7.73, 27.75], [1.65, 3.05, 28.13], [6.82, 9.84, 28.91], [1.7, 6.57, 28.5], [0.05, 2.43, 29.8], [1.58, 8.38, 30.37], [5.16, 1.01, 7.23], [3.44, 8.01, 7.26], [5.16, 3.1, 8.28], [3.44, 0.05, 8.15], [5.16, 6.94, 8.24], [3.44, 1.98, 9.28], [5.16, 8.99, 9.32], [5.16, 4.05, 10.52], [3.44, 6.85, 10.61], [5.16, 1.83, 11.61], [3.44, 4.95, 11.64], [5.16, 8.05, 11.64], [3.44, 3.03, 12.64], [5.16, 5.83, 12.74], [5.16, 0.89, 13.93], [3.44, 7.97, 14.02], [5.16, 3.09, 14.98], [3.44, 0.0, 15.03], [5.16, 6.79, 15.09], [3.44, 1.91, 16.04], [5.16, 8.99, 16.14], [5.16, 4.05, 17.33], [3.44, 6.85, 17.43], [5.16, 1.85, 18.39], [3.44, 4.94, 18.44], [5.16, 8.04, 18.49], [3.44, 3.03, 19.45], [5.16, 5.83, 19.55], [5.16, 0.89, 20.73], [3.44, 7.97, 20.83], [5.16, 3.09, 21.79], [3.44, 0.0, 21.84], [5.16, 6.79, 21.89], [3.44, 1.91, 22.85], [5.16, 8.99, 22.95], [5.16, 4.05, 24.14], [3.44, 6.85, 24.24], [5.23, 1.81, 25.39], [3.45, 4.93, 25.19], [5.15, 8.0, 25.33], [3.44, 3.0, 26.17], [5.13, 5.82, 26.33], [5.08, 1.09, 27.7], [3.36, 7.86, 27.61], [5.08, 3.13, 28.62], [3.26, 0.0, 28.69], [5.08, 6.71, 28.7], [3.8, 2.23, 30.39], [5.04, 8.63, 30.05], [0.73, 9.31, 48.2], [5.55, 8.31, 48.77], [4.48, 9.09, 46.8], [2.22, 8.24, 46.74], [1.04, 9.1, 44.84], [5.64, 8.26, 44.86], [4.49, 9.09, 42.97], [2.22, 8.24, 42.97], [1.05, 9.09, 41.08], [5.66, 8.24, 41.08], [4.49, 9.09, 39.19], [2.22, 8.24, 39.19], [1.05, 9.09, 37.31], [5.66, 8.24, 37.31], [4.48, 9.1, 35.43], [2.22, 8.26, 35.42], [1.0, 9.15, 33.55], [5.66, 8.25, 33.58], [4.48, 9.09, 31.73], [2.23, 8.17, 31.78], [3.03, 2.72, 48.2], [0.97, 1.72, 48.77], [6.77, 2.5, 46.8], [4.52, 1.65, 46.74], [3.33, 2.51, 44.84], [1.06, 1.67, 44.86], [6.78, 2.5, 42.97], [4.51, 1.66, 42.97], [3.34, 2.5, 41.08], [1.07, 1.66, 41.08], [6.78, 2.5, 39.19], [4.51, 1.66, 39.19], [3.34, 2.5, 37.31], [1.07, 1.66, 37.31], [6.79, 2.5, 35.39], [4.52, 1.64, 35.44], [3.3, 2.46, 33.58], [1.05, 1.69, 33.46], [6.69, 2.72, 31.63], [4.49, 1.69, 31.72], [5.32, 6.02, 48.2], [3.26, 5.01, 48.77], [2.19, 5.8, 46.8], [6.81, 4.94, 46.74], [5.62, 5.81, 44.84], [3.35, 4.96, 44.86], [2.19, 5.8, 42.97], [6.81, 4.95, 42.97], [5.63, 5.8, 41.08], [3.37, 4.95, 41.08], [2.19, 5.8, 39.19], [6.81, 4.95, 39.19], [5.63, 5.8, 37.31], [3.37, 4.95, 37.31], [2.18, 5.81, 35.46], [6.8, 4.95, 35.42], [5.66, 5.82, 33.52], [3.42, 4.88, 33.61], [1.89, 5.86, 32.2], [6.71, 5.1, 31.55]], "relaxed_positions_A": [[1.72, 1.01, 7.23], [0.0, 8.01, 7.26], [1.72, 3.1, 8.28], [0.0, 0.05, 8.15], [1.72, 6.94, 8.24], [0.0, 1.98, 9.28], [1.72, 8.99, 9.32], [1.72, 4.05, 10.52], [6.88, 6.85, 10.61], [1.72, 1.83, 11.61], [0.0, 4.95, 11.64], [1.72, 8.05, 11.64], [0.0, 3.03, 12.64], [1.72, 5.83, 12.74], [1.72, 0.89, 13.93], [0.0, 7.97, 14.02], [1.72, 3.09, 14.98], [0.0, 0.0, 15.03], [1.72, 6.79, 15.09], [0.0, 1.91, 16.04], [1.72, 8.99, 16.14], [1.72, 4.05, 17.33], [0.0, 6.85, 17.43], [1.72, 1.85, 18.39], [0.0, 4.94, 18.44], [1.72, 8.04, 18.49], [0.0, 3.03, 19.45], [1.72, 5.83, 19.55], [1.72, 0.89, 20.73], [0.0, 7.97, 20.83], [1.72, 3.09, 21.79], [0.0, 0.0, 21.84], [1.72, 6.79, 21.89], [0.0, 1.91, 22.85], [1.72, 8.99, 22.95], [1.72, 4.05, 24.14], [0.0, 6.85, 24.24], [1.75, 1.77, 25.04], [6.86, 4.95, 25.2], [1.73, 8.03, 25.3], [6.9, 3.16, 26.41], [1.72, 5.79, 26.32], [1.62, 1.04, 27.28], [6.84, 7.73, 27.74], [1.66, 3.05, 28.14], [6.82, 9.85, 28.91], [1.7, 6.6, 28.53], [0.05, 2.44, 29.78], [1.57, 8.36, 30.33], [5.16, 1.01, 7.23], [3.44, 8.01, 7.26], [5.16, 3.1, 8.28], [3.44, 0.05, 8.15], [5.16, 6.94, 8.24], [3.44, 1.98, 9.28], [5.16, 8.99, 9.32], [5.16, 4.05, 10.52], [3.44, 6.85, 10.61], [5.16, 1.83, 11.61], [3.44, 4.95, 11.64], [5.16, 8.05, 11.64], [3.44, 3.03, 12.64], [5.16, 5.83, 12.74], [5.16, 0.89, 13.93], [3.44, 7.97, 14.02], [5.16, 3.09, 14.98], [3.44, 0.0, 15.03], [5.16, 6.79, 15.09], [3.44, 1.91, 16.04], [5.16, 8.99, 16.14], [5.16, 4.05, 17.33], [3.44, 6.85, 17.43], [5.16, 1.85, 18.39], [3.44, 4.94, 18.44], [5.16, 8.04, 18.49], [3.44, 3.03, 19.45], [5.16, 5.83, 19.55], [5.16, 0.89, 20.73], [3.44, 7.97, 20.83], [5.16, 3.09, 21.79], [3.44, 0.0, 21.84], [5.16, 6.79, 21.89], [3.44, 1.91, 22.85], [5.16, 8.99, 22.95], [5.16, 4.05, 24.14], [3.44, 6.85, 24.24], [5.21, 1.8, 25.42], [3.45, 4.93, 25.19], [5.16, 7.99, 25.37], [3.43, 3.02, 26.19], [5.14, 5.81, 26.33], [5.07, 1.09, 27.69], [3.36, 7.89, 27.61], [5.1, 3.15, 28.62], [3.26, 0.01, 28.7], [5.08, 6.72, 28.73], [3.81, 2.28, 30.37], [5.04, 8.64, 30.02], [0.73, 9.3, 48.18], [5.55, 8.3, 48.76], [4.48, 9.08, 46.79], [2.23, 8.23, 46.73], [1.04, 9.09, 44.83], [5.64, 8.25, 44.85], [4.49, 9.08, 42.96], [2.22, 8.23, 42.96], [1.05, 9.08, 41.07], [5.66, 8.23, 41.07], [4.49, 9.08, 39.18], [2.22, 8.23, 39.18], [1.05, 9.08, 37.3], [5.66, 8.23, 37.3], [4.48, 9.09, 35.42], [2.21, 8.25, 35.4], [1.0, 9.12, 33.53], [5.65, 8.25, 33.55], [4.47, 9.11, 31.7], [2.23, 8.16, 31.75], [3.03, 2.71, 48.18], [0.97, 1.71, 48.76], [6.77, 2.49, 46.79], [4.52, 1.64, 46.73], [3.33, 2.5, 44.83], [1.06, 1.66, 44.85], [6.78, 2.49, 42.96], [4.51, 1.65, 42.96], [3.34, 2.49, 41.07], [1.07, 1.65, 41.07], [6.78, 2.49, 39.18], [4.51, 1.65, 39.18], [3.34, 2.49, 37.3], [1.07, 1.65, 37.3], [6.79, 2.49, 35.37], [4.51, 1.63, 35.42], [3.31, 2.46, 33.56], [1.05, 1.67, 33.43], [6.7, 2.71, 31.63], [4.5, 1.71, 31.7], [5.32, 6.01, 48.18], [3.26, 5.0, 48.76], [2.19, 5.79, 46.79], [6.81, 4.93, 46.73], [5.62, 5.8, 44.83], [3.35, 4.95, 44.85], [2.19, 5.79, 42.96], [6.81, 4.94, 42.96], [5.63, 5.79, 41.07], [3.37, 4.94, 41.07], [2.19, 5.79, 39.18], [6.81, 4.94, 39.18], [5.63, 5.79, 37.3], [3.37, 4.94, 37.3], [2.18, 5.8, 35.44], [6.8, 4.94, 35.41], [5.66, 5.83, 33.5], [3.42, 4.87, 33.59], [1.91, 5.85, 32.17], [6.71, 5.09, 31.54]], "largest_force_eV_per_A": 0.059}, "notes_on_the_results": {"warnings": ["The crystals have begun to react or mix, and the values include that. These atoms have lost at least half of their shortest bonds to their own crystal, and are bonded to the other: 1 O of Pb₃O₄ (from Pb to P)."]}, "run_times": ["structure search with the learned potential PET-MAD and D3 (158 atoms): 248 s on 16 vCPUs (Intel Xeon).", "r²SCAN+rVV10 potentials and edges of a bulk crystal in our DFT code, 2 runs (2 to 14 atoms): 3 to 8 s each on 16 vCPUs (AMD EPYC).", "HSE06 band edges of a bulk crystal in our DFT code, 2 runs (2 to 14 atoms): 8 to 11 s each on 16 vCPUs (Intel Xeon).", "r²SCAN+rVV10 relaxation of a slab in our DFT code, 3 runs (60 to 158 atoms): 54 to 834 s each on 16 vCPUs (Intel Xeon).", "r²SCAN+rVV10 single point of a slab in our DFT code, 3 runs (60 to 158 atoms): 53 to 488 s each on 16 vCPUs (Intel Xeon)."]}